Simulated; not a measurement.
{"property": "binding of a point defect to a dislocation", "host": "Pt", "host_structure": "fcc", "dislocation": "1/2⟨110⟩ edge dislocation", "burgers_vector": "1/2⟨110⟩, 2.77 Å long", "line": "⟨112⟩", "glide_plane": "{111}", "defect": "interstitial S", "series": ["Interstitials at the 1/2⟨110⟩ edge dislocation in Pt, by defect", "Interstitial S at the dislocations of Pt, by dislocation", "Interstitial S at the 1/2⟨110⟩ edge dislocation in fcc elements, by host"], "definition": "The defect's energy in the perfect crystal less that at its best place found at the core, each over the same cell without it, so that a positive value means attraction. The defect is defined by the atoms added and removed, and may take any shape.", "cell": "A periodic cell of 744 atoms, 9.6 Å long along the line, has two straight dislocations of opposite sign. Each lies 25 Å from the nearest other, and the cell was strained to cancel its mean normal stresses across the line, which leaves shear stresses of up to 0.5 GPa. Like dislocations repeat every 43 Å on a glide plane, which makes a split or spread core narrower than a lone one. One dislocation takes the defect.", "method": "Plane-wave PAW DFT in our DFT code, at 0 K, with no vibrations or spin–orbit coupling. Every run has a cutoff of 330 eV (the middle of its fade, and below the program's default for many elements), with our DFT code's larger frozen core for Pt, and Gaussian smearing of 0.25 eV. PBEsol relaxed the structures, at its own lattice. The values in r²SCAN and RPBE are single points on those, scaled to each one's own volume. Each supercell's energy follows our DFT code's search for lower electronic states, magnetic ones included. The reference is a perfect supercell of 288 atoms with the same length along the line. Forces are under 0.02 eV/Å, with the atoms over 11 Å across the line from the defect held, on a 1×1×2 k-mesh that is shifted by a quarter step. Half-shifted meshes of 2×2×7 and 3×3×7 in the two cells, run from the same moments with no new search, change PBEsol's binding by -0.04 eV, which is added to each method's value. They also decide between places within 0.08 eV.", "search": "At the core the learned potential PET-MAD made 72 relaxations, from unlike hollows and other places and from random leaps. DFT relaxed 1 structures: the lowest of those. The perfect crystal was searched likewise, with 1 in DFT.", "known_errors": "This kind of calculation narrowly missed its check against measurements. r²SCAN gave 9 of 13 bindings within a factor of 1.5 (median error 18%), while H in Al, N in Fe, O in Ta and Ag in Al were 36 to 70% too weak. Differences between like cases had 13 of 16 signs right, but a median error of 53%, where 50% was allowed. That covers only the hosts Al, Fe, Ni, Cu, Ag, Ta and W. In a test with embedded-atom potentials, this cell bound a vacancy 16% more strongly in Al and 26% more strongly in Cu than a cell over twice as wide. In 5 DFT repeats, a line at least half as long again changed the binding by 0.015 eV (3%) on average. In 11 random cases, a search twice as wide and from another seed changed none by over 0.03 eV (3%). On nine bindings in Al, Cu, Mo and W, eight of them in smaller cells, r²SCAN in VASP differed by 0.012 eV (2%) on average, and by at most 0.035 eV (9%). On 27 in Al, Nb and Ta it differed by 0.029 eV (4%) on average, and most for Fe, whose moments differed too: by 0.12 eV (14%) in Ta, and by 0.23 eV in Nb, where our DFT code found no binding. In 58 tests of r²SCAN, PBEsol and RPBE on small cells, these settings gave forces within 0.5% of those at 600 eV with the default cores.", "binding_energy_eV": {"PBEsol": 3.49, "r²SCAN": 3.56, "RPBE": 3.13}, "agreement": "All find attraction. They span 0.43 eV, or 13% of their mean size.", "structures_in_PBEsol": {"about": "Of the main states. Atoms are given in Å from the guest, with z along the line, and at the core y normal to {111}. The crystal's nearest neighbours are 2.77 Å apart. An interstitial's clean site is the six nearest atoms of the clean cell. A Löwdin charge depends on its basis, and suits only a comparison of the two places.", "clean_core": {"atoms_unlike_the_crystal's_by_common_neighbour_analysis_in_4.80_ang_of_line": {"hcp": 6, "other": 8}}, "at_the_core": {"ang_from_the_core's_middle": 1.6, "side": "away from the extra half-plane (stretched)", "clean_site's_Voronoi_volume_percent_over_the_crystal's": 6.0, "nearest_atoms": "5 Pt at 2.23–2.34 Å", "host_atoms_that_moved_over_0.3_bonds": 0, "Lowdin_charge_e": 0.13, "moment_added_to_the_cell_muB": 0.0, "atoms": ["S 0.00 0.00 0.00", "Pt -0.14 0.12 2.22", "Pt -2.02 -0.02 -0.98", "Pt 2.02 0.03 -1.02", "Pt 0.02 2.27 -0.13", "Pt -0.05 -2.30 0.41", "Pt 1.23 -2.31 -1.99", "Pt -1.36 -2.34 -1.99", "Pt 2.56 -2.24 0.46", "Pt 0.59 0.04 -3.38", "Pt 1.63 2.22 2.21", "Pt -2.66 -2.27 0.45", "Pt -3.18 0.10 1.57", "Pt -1.38 2.04 -2.64", "Pt -1.61 2.25 2.33", "Pt 3.40 0.13 1.39", "Pt -3.02 2.27 -0.12", "Pt 1.65 2.29 -2.55", "Pt 1.22 -2.26 2.83", "Pt -1.39 -2.21 2.84", "Pt 3.10 2.34 -0.17"]}, "in_the_perfect_crystal": {"nearest_atoms": "6 Pt at 2.19 Å", "host_atoms_that_moved_over_0.3_bonds": 0, "Lowdin_charge_e": 0.35, "moment_added_to_the_cell_muB": 0.0, "atoms": ["S 0.00 0.00 0.00", "Pt 0.02 1.28 1.77", "Pt 0.00 -1.28 -1.77", "Pt -1.55 -1.28 0.88", "Pt -1.55 1.27 -0.90", "Pt 1.55 -1.27 0.89", "Pt 1.55 1.27 -0.89", "Pt 0.00 -1.14 3.21", "Pt 0.00 1.14 -3.22", "Pt -2.79 1.14 1.60", "Pt 2.80 -1.15 -1.61", "Pt -2.80 -1.15 -1.61", "Pt 2.81 1.15 1.60", "Pt 0.01 3.44 -0.02", "Pt 0.00 -3.44 0.01"]}}, "run_times": ["PBEsol relaxation of the host alone in the dipole's cell, with a search for lower electronic states, in our DFT code (744 atoms): 290 s on one H100.", "a search of a defect's sites and shapes, with the learned potential PET-MAD, 2 runs (288 to 744 atoms): 424 to 707 s each on 16 vCPUs (AMD EPYC 9755).", "PBEsol relaxation of the defect in the dipole's cell, with a search for lower electronic states, in our DFT code (745 atoms): 233 s on one H100.", "PBEsol single point of the host alone in the dipole's cell, on a finer mesh, in our DFT code (744 atoms): 273 s on one H100.", "PBEsol single point of the defect in the dipole's cell, on a finer mesh, in our DFT code (745 atoms): 165 s on one H100.", "r²SCAN single point of the defect in the dipole's cell, with a search for lower electronic states, in our DFT code (745 atoms): 401 s on one H100.", "r²SCAN single point of the host alone in the dipole's cell, with a search for lower electronic states, in our DFT code (744 atoms): 395 s on one H100.", "RPBE single point of the defect in the dipole's cell, with a search for lower electronic states, in our DFT code (745 atoms): 209 s on one H100.", "RPBE single point of the host alone in the dipole's cell, with a search for lower electronic states, in our DFT code (744 atoms): 213 s on one H100.", "PBEsol relaxation of the host alone in the perfect supercell, with a search for lower electronic states, in our DFT code (288 atoms): 32 s on one H100.", "PBEsol relaxation of the defect in the perfect supercell, with a search for lower electronic states, in our DFT code (289 atoms): 35 s on one H100.", "PBEsol single point of the host alone in the perfect supercell, on a finer mesh, in our DFT code (288 atoms): 36 s on one H100.", "PBEsol single point of the defect in the perfect supercell, on a finer mesh, in our DFT code (289 atoms): 35 s on one H100.", "r²SCAN single point of the defect in the perfect supercell, with a search for lower electronic states, in our DFT code (289 atoms): 54 s on one H100.", "r²SCAN single point of the host alone in the perfect supercell, with a search for lower electronic states, in our DFT code (288 atoms): 52 s on one H100.", "RPBE single point of the defect in the perfect supercell, with a search for lower electronic states, in our DFT code (289 atoms): 29 s on one H100.", "RPBE single point of the host alone in the perfect supercell, with a search for lower electronic states, in our DFT code (288 atoms): 32 s on one H100."]}